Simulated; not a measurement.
{"property": "nucleation of a metal on a surface: a small cluster, flat against heaped", "metal": "In", "atoms": 2, "substrate": "Si(100)-(2×1), with one H on each dimer atom", "series": ["In clusters on Si(100)-(2×1), with one H on each dimer atom, by the number of atoms", "Clusters of 2 atoms on Si(100)-(2×1), with one H on each dimer atom, by the metal", "Clusters of 2 In atoms, by the substrate"], "slab": "The slab was cut from the bulk crystal, with 7 atomic layers and an H-capped back. The lowest 2 layers and their H are held. Its cell has 80 atoms. This is the flat monohydride, whereas a wafer that was last cleaned in HF is rougher and richer in H.", "method": "Plane-wave PAW DFT, with a dipole correction, a 2×2 k-mesh shifted off Γ and 0.03 eV of Gaussian smearing, from which the energies are extrapolated to none. r²SCAN+rVV10 (cutoff 510 eV) chose the structures. PBEsol (510 eV) and rev-vdW-DF2 (510 eV) relaxed those again wherever they give a value, with no wider search. All are on r²SCAN+rVV10's lattice. HSE06+D3(BJ) (510 eV) gives single points on r²SCAN+rVV10's structures. In the DFT code each final energy had a search for lower electronic states with collinear spins, which doesn't try every magnetic order. There is no spin–orbit, zero-point or thermal term, and no vibrations were calculated. The free atom is in each method's lowest state, which needn't be the real atom's.", "search": "The learned potentials PET-MAD-S v1.6.0 and PET-OMat-S v1.0.0 (with D3) and a third one relaxed 350 random, grown and altered starts, and any that split or came within 4.3 Å of its periodic image was dropped. r²SCAN+rVV10 at 450 eV on a 1×1 k-mesh shifted off Γ began to relax 10 of their low structures, and went on with 5, of which 4 had the full settings. A potential also chose some of the relaxations' steps, but every structure here ends on DFT's own forces (at most 0.06 eV/Å, or 0.08 in the other relaxed methods).", "definitions": "A cluster is heaped if an atom sits on top of others, or stands over 1.2 Å above one and clearly further from the slab, so an upright one counts. Any other is called flat, and can be tilted, puckered or even three-dimensional. Either may be a saddle. One under which a bond of the slab has parted counts apart, as reacted. Reactions, alloying and defects weren't searched for. But for their difference, the energies are of the lower of flat and heaped, and a positive binding is a gain.", "known_errors": "This method missed our own marks against measurements. In r²SCAN+rVV10, dimers' binding on metals had a median error of 47% (0.09 eV; always guessing the measured median gives 34%), too strong in 6 of 14, with the right sign in 10 of 11 changes over 0.1 eV. Lone atoms' binding, nearly all on metals, had a median error of 26% (0.53 eV; always guessing the measured median gives 15%), too strong in 21 of 26, with the right sign in 48 of 62 changes over 0.1 eV. Whether the flat cluster of six is the lower gave the observed wetting in 50 of 59 pairs, and wrongly said 'wets' in 9 and 'does not wet' in 0, while guessing that metals alone are wetted gets 50. No nitride, silica or passivated face was among these. A search of twice the effort from another seed, on 25 random pairs of this sort, ended over 0.1 eV lower for 8 of 129 structures and as much higher for 1 (by at most 1.2 eV, or 11% of that one's binding against free atoms). It found 6 forms that the first hadn't, and missed 3. With a denser mesh (and a metal one layer thicker) or a wider sheet, the binding per atom of 12 clusters of four against free atoms moved by at most 0.09 eV (2%). Heaped less flat moved by at most 0.11 eV (10% of its mean size), but for one case whose new search missed the lowest heap, by 2.0 eV.", "doubts": ["Some of these results are doubtful; see the notes after them."], "note": "Its flat form's atoms differ in height by 1.7 Å, so that form isn't a level layer.", "energies_eV": {"binding per atom, against lone adatoms": {"r²SCAN+rVV10": 0.27, "PBEsol": 0.09, "rev-vdW-DF2": 0.23, "HSE06+D3(BJ)": 0.13}, "binding of the last atom, against a lone adatom": {"r²SCAN+rVV10": 0.55, "PBEsol": 0.18, "rev-vdW-DF2": 0.46, "HSE06+D3(BJ)": 0.26}, "binding per atom, against free atoms": {"r²SCAN+rVV10": 1.37, "PBEsol": 1.54, "rev-vdW-DF2": 1.33, "HSE06+D3(BJ)": 1.46}}, "agreement_on_the_sign": {"binding per atom, against lone adatoms": "all 4 methods agree"}, "forms_not_found": {"heaped": "Of the heaped structures that r²SCAN+rVV10 followed, 2 became flat."}, "reacted_over_the_lowest_intact_in_r²SCAN+rVV10_eV": -0.41, "structures_in_r²SCAN+rVV10": {"surface_cell_ang": [[10.87, 0.0], [0.0, 10.87]], "flat": {"shape": "a line", "raised_atoms": 0, "distances_between_neighbours_ang": [3.41], "each_atom's_nearest_in_the_slab_ang": ["H 2.03", "H 2.78, Si 2.82, Si 2.84"], "heights_over_the_clean_slab's_highest_atom_but_H_ang": [3.02, 1.33], "largest_move_of_a_slab_atom_but_H_ang": 0.35, "bader_charge_e": 0.79, "atoms'_Hirshfeld_moments_muB": [0.0, 0.0], "moment_of_the_cell_muB": 0.0, "highest_filled_and_lowest_empty_level_on_the_mesh_from_the_vacuum_eV": [-4.54, -3.24], "binding_within_the_cluster_lifted_off_and_frozen_eV": 1.28, "binding_of_that_frozen_cluster_to_the_slab_eV": 1.47, "distance_to_its_periodic_image_ang": 8.2, "atoms_from_its_middle_ang": ["In -1.44 0.34 0.84", "In 1.44 -0.34 -0.84"], "nearest_slab_atoms_ang": ["H -2.31 -0.58 -0.75", "H 2.10 2.36 -0.79", "Si -1.15 -0.08 -1.91", "Si 0.87 0.83 -3.37", "H -3.08 2.12 -0.79", "H 2.43 -3.41 -0.78", "Si 1.77 2.71 -2.22"]}, "reacted": {"shape": "a line", "distances_between_neighbours_ang": [3.39], "each_atom's_nearest_in_the_slab_ang": ["H 2.03", "H 2.02"], "heights_over_the_clean_slab's_highest_atom_but_H_ang": [2.88, 1.65], "slab_bonds_parted": {"H–Si": 1}, "largest_move_of_a_slab_atom_but_H_ang": 0.12, "bader_charge_e": 0.96, "atoms'_Hirshfeld_moments_muB": [0.0, 0.0], "moment_of_the_cell_muB": 0.0, "highest_filled_and_lowest_empty_level_on_the_mesh_from_the_vacuum_eV": [-4.92, -3.43], "distance_to_its_periodic_image_ang": 7.8, "atoms_from_its_middle_ang": ["In -0.09 1.58 0.62", "In 0.09 -1.58 -0.62"], "nearest_slab_atoms_ang": ["H -0.83 -0.32 0.66", "H -2.49 -2.14 -0.88", "Si -0.04 0.91 -2.16", "H -2.19 2.98 -0.90", "Si -1.01 -0.83 -3.49", "H 3.31 -2.44 -0.85", "Si -2.83 -1.77 -2.30"]}}, "states_in_HSE06+D3(BJ)": {"flat": {"moment_of_the_cell_muB": 0.0, "highest_filled_and_lowest_empty_level_on_the_mesh_from_the_vacuum_eV": [-4.63, -3.0]}, "clean slab": {"band_edges_from_the_vacuum_on_a_2x2_mesh_through_Gamma_eV": [-5.43, -3.59]}}, "lone_adatom": {"binding_against_the_free_atom_eV": {"r²SCAN+rVV10": 1.1, "PBEsol": 1.45, "rev-vdW-DF2": 1.1, "HSE06+D3(BJ)": 1.33}, "in_r²SCAN+rVV10": {"each_atom's_nearest_in_the_slab_ang": ["H 2.89, H 2.89, H 2.89, H 2.90, Si 3.17, Si 3.18"], "heights_over_the_clean_slab's_highest_atom_but_H_ang": [1.3], "largest_move_of_a_slab_atom_but_H_ang": 0.06, "bader_charge_e": 0.46, "atoms'_Hirshfeld_moments_muB": [0.3], "moment_of_the_cell_muB": 1.0, "highest_filled_and_lowest_empty_level_on_the_mesh_from_the_vacuum_eV": [-3.53, -3.39]}}, "free_atom's_unpaired_electrons": {"r²SCAN+rVV10": 1.0, "PBEsol": 1.0, "rev-vdW-DF2": 1.0, "HSE06+D3(BJ)": 1.0}, "clean_slab_in_r²SCAN+rVV10": {"band_edges_from_the_vacuum_on_a_2x2_mesh_through_Gamma_eV": [-5.19, -3.77]}, "notes_on_the_results": {"doubts": ["With 2 In a reacted structure lies lower in r²SCAN+rVV10, so the intact ones that the energies use are only metastable.", "The program questioned the state or energy of the lone adatom in HSE06+D3(BJ) (dispersion_reference_change) and the flat cluster in HSE06+D3(BJ) (dispersion_reference_change)."]}, "run_times": ["relaxations with a learned potential, and not DFT, 6 runs (81 to 82 atoms): 1 to 10 s each on one shared H100.", "search for a cluster's structures on the learned potential PET-MAD-S v1.6.0, 2 runs (81 to 82 atoms): 188 to 360 s each on 8 vCPUs (AMD EPYC).", "search for a cluster's structures on the learned potential PET-OMat-S v1.0.0, 2 runs (81 to 82 atoms): 149 to 275 s each on 8 vCPUs (AMD EPYC).", "r²SCAN+rVV10 points of a first look at a cluster, in the DFT code, 9 runs (81 to 82 atoms): 65 to 332 s each on 8 vCPUs (AMD EPYC, AMD EPYC 9755, Intel Xeon).", "r²SCAN+rVV10 points of a first look at a cluster (first steps chosen on PET-MAD-S v1.6.0, corrected to them), in the DFT code, 4 runs (81 to 82 atoms): 75 to 103 s each on 8 vCPUs (AMD EPYC, AMD EPYC 9755, Intel Xeon).", "r²SCAN+rVV10 points of a first look at a cluster (first steps chosen on PET-OMat-S v1.0.0, corrected to them), in the DFT code, 2 runs (81 to 82 atoms): 84 to 100 s each on 8 vCPUs (AMD EPYC 9755, Intel Xeon).", "r²SCAN+rVV10 points that relax a cluster (first steps chosen on PET-OMat-S v1.0.0, corrected to them), in the DFT code (82 atoms): 85 s on 8 vCPUs (Intel Xeon).", "r²SCAN+rVV10 points that relax a cluster, in the DFT code, 3 runs (81 to 82 atoms): 47 to 508 s each on 8 vCPUs (AMD EPYC, Intel Xeon).", "r²SCAN+rVV10 points that relax a cluster, with the search for lower states, in the DFT code, 5 runs (81 to 82 atoms): 118 to 413 s each on 16 vCPUs (AMD EPYC, Intel Xeon).", "PBEsol points that relax a cluster, with the search for lower states, in the DFT code, 2 runs (81 to 82 atoms): 65 to 174 s each on 16 vCPUs (AMD EPYC, Intel Xeon Platinum 8488C).", "rev-vdW-DF2 points that relax a cluster, with the search for lower states, in the DFT code, 2 runs (81 to 82 atoms): 69 to 111 s each on 16 vCPUs (AMD EPYC).", "HSE06+D3(BJ) single point of a cluster on its slab, with the search for lower states, in the DFT code, 2 runs (81 to 82 atoms): 30 to 31 s each on one H100.", "r²SCAN+rVV10 single points of a cluster lifted off its slab, with the search for lower states, in the DFT code (2 atoms): 188 s on 8 vCPUs (Intel Xeon).", "r²SCAN+rVV10 relaxation of a clean slab (80 atoms): 55 s on 16 vCPUs (AMD EPYC).", "test of whether clusters break a slab's bonds, on the learned potential PET-MAD-S v1.6.0 (84 atoms): 65 s on 4 vCPUs (Intel Xeon).", "test of whether clusters break a slab's bonds, on the learned potential PET-OMat-S v1.0.0 (84 atoms): 53 s on 4 vCPUs (Intel Xeon).", "drawing of a cluster's random starts, 14 runs (81 to 86 atoms): 3 to 4 s each on 4 vCPUs (AMD EPYC, Intel Xeon).", "PBEsol relaxation of a clean slab, 2 runs (80 atoms): 13 to 35 s each on 16 vCPUs (AMD EPYC).", "rev-vdW-DF2 relaxation of a clean slab, 2 runs (80 atoms): 22 to 52 s each on 16 vCPUs (AMD EPYC).", "r²SCAN+rVV10 single point of a clean slab, with the search for lower states, in the DFT code (80 atoms): 62 s on 16 vCPUs (AMD EPYC).", "r²SCAN+rVV10 states of a free atom in the DFT code (1 atoms): 201 s on 8 vCPUs (AMD EPYC).", "r²SCAN+rVV10 single point of a clean slab, for its band edges, in the DFT code (80 atoms): 10 s on one H200.", "PBEsol single point of a clean slab, with the search for lower states, in the DFT code (80 atoms): 42 s on 16 vCPUs (AMD EPYC).", "PBEsol states of a free atom in the DFT code (1 atoms): 118 s on 8 vCPUs (AMD EPYC).", "rev-vdW-DF2 single point of a clean slab, with the search for lower states, in the DFT code (80 atoms): 49 s on 16 vCPUs (AMD EPYC).", "rev-vdW-DF2 states of a free atom in the DFT code (1 atoms): 142 s on 8 vCPUs (AMD EPYC).", "HSE06+D3(BJ) single point of a clean slab, with the search for lower states, in the DFT code (80 atoms): 26 s on one H200.", "HSE06+D3(BJ) states of a free atom in the DFT code (1 atoms): 234 s on 8 vCPUs (AMD EPYC).", "HSE06+D3(BJ) single point of a clean slab, for its band edges, in the DFT code (80 atoms): 11 s on one H100."]}